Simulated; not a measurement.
{"formula": "Ta2O3(SO3)2", "space_group": "P2_1/c", "property": "effective masses", "method": {"name": "r²SCAN without spin–orbit coupling or phonons, as the bare bands' conductivity masses, averaged over each edge's carriers at 300 K", "program": "The DFT code and BoltzTraP2 26.3.1"}, "notes": ["A carrier's mass is the harmonic mean over directions.", "The distance to the next band is the least at one k-point, among the states within 0.1 eV of the edge.", "Spin–orbit coupling on its heavy atoms can change the masses markedly.", "Coordinates of k are in the reciprocal axes of the conventional cell.", "The remaining notes are on the crystal's structure and ground state.", "The gap in r²SCAN is typically 20 to 30% too narrow, by our tests."], "caution": "Some of these results are doubtful; see the notes after them.", "structure": {"cell": {"a": 7.218, "b": 7.39, "c": 14.059, "beta": 103.8}, "sites": [["Ta", "4e", 0.0543, 0.2046, 0.9309], ["Ta", "4e", 0.3756, 0.0014, 0.6045], ["S", "4e", 0.1539, 0.6027, 0.81], ["S", "4e", 0.4351, 0.0714, 0.8416], ["O", "2a", 0, 0, 0], ["O", "2d", 0.5, 0, 0.5], ["O", "4e", 0.0862, 0.5875, 0.6979], ["O", "4e", 0.1258, 0.0901, 0.3449], ["O", "4e", 0.1626, 0.6594, 0.06], ["O", "4e", 0.2235, 0.1988, 0.5451], ["O", "4e", 0.2887, 0.065, 0.9035], ["O", "4e", 0.3106, 0.0436, 0.7352], ["O", "4e", 0.3711, 0.6242, 0.8225], ["O", "4e", 0.4862, 0.2288, 0.3389]], "relaxed_in": "r²SCAN", "starting_structure": "a guess, made by putting other elements into another crystal's structure, and relaxing or resizing it with learned potentials"}, "values": {"electron_mass_mₑ": 5.3, "electron_masses_by_direction_mₑ": {"at 3° from a": 3.7, "along b": 4.9, "at 3° from the normal to the ab plane": 11}, "electron_density_of_states_mass_mₑ": 5.6, "effective_density_of_conduction_states_at_300_K_per_cm3": 3.3e+20, "conduction_bottom_at": "Γ", "distance_to_the_next_conduction_band_eV": 0.0, "hole_mass_mₑ": 8.4, "hole_masses_by_direction_mₑ": {"at 5° from a": 5.5, "along b": 8.2, "at 5° from the normal to the ab plane": 18}, "hole_density_of_states_mass_mₑ": 13, "effective_density_of_valence_states_at_300_K_per_cm3": 1.1e+21, "valence_top_at": "near k = (0.08, 0.42, −0.36)", "distance_to_the_next_valence_band_eV": 0.0}, "ground_state": {"method": "r²SCAN", "program": "dft", "energy_above_hull_meV_per_atom": 0, "magnetic_order": "none"}, "notes_on_the_results": {"on_the_method": {"known_error": "We have no test on bands as narrow as its electrons' and holes', whose masses depend strongly on the functional, and whose real carriers often hop as small polarons."}}, "run_times": {"this_property": ["r²SCAN single point with band energies, 6 runs (52 atoms, 18 k-points): from 8 s (bands at 1 k-point) to 1.8 min (bands at 320 k-points) on 16 vCPUs (AMD EPYC), summing to 6.5 min.", "BoltzTraP2, band interpolation and Boltzmann transport (52 atoms, 10 bands, 445 irreducible k-points): 4 s on 4 vCPUs (AMD EPYC).", "Together these used 1.8 vCPU-hours."]}}